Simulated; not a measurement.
{"material": "Fm-3m AcH₂(111) on P-3m1 CaZn₂As₂(0001)", "family": "metals on semiconductors and insulators", "design": {"substrate": "CaZn2As2", "film": "AcH2", "fit": 1}, "method": "One abrupt interface between two stoichiometric slabs in vacuum, at 0 K, with the film strained to the substrate. Indices are on the axes of each space group's standard setting. Each crystal was relaxed beforehand in r²SCAN+rVV10 in VASP. The learned potential PET-MAD ranked its faces and endings, and with D3 chose the arrangement, and but for magnetic metals and some other magnets set the film's thinning and inner displacements and each slab's far face, which DFT holds as they are. r²SCAN+rVV10 in our DFT code (PAW, 480 eV, dipole correction) relaxed up to 6 Å on each side of the interface, and the same atoms of each slab alone, for up to three pairs of endings. The values are those of the pair with the highest work of separation less the cost of its two cuts, which is the potential's less what the bare slabs gain in DFT. Band edges are those of the unstrained bulk crystals in HSE06, plus any spin–orbit shift from r²SCAN in VASP, lined up by the atoms' potentials in each slab's middle, and followed to the interface along any field there.", "check_against_measurements": {"summary": "The barriers were compared with published measurements on 249 pairs, whatever face was measured and with a pair's two barriers related by its measured gap, and were 0.45 eV off for electrons and 0.53 for holes (root mean square), with the largest misses on wide gaps. Their differences between two substrates under one metal beat predicting none, though for electrons only narrowly without the gaps of over 5 eV, but those between two metals on one substrate didn't: they were 0.44 eV off against 0.38, though 70% of those measured at 0.2 eV or more had the right sign. The works were compared with those of 62 pairs, mostly from liquid drops on ceramics or glass and then raised by 28% (the median by which the solid metals' calculated surface energies exceed their liquids' measured surface tensions), and were 0.76 J/m² too high on average, most of all on nitrides, SiC and diamond, and their differences were worse than predicting none (1.04 against 0.54 J/m²). The dipole is unchecked. Where two metals' barriers were calculated to differ by 0.65 eV or more, the measured difference was typically a third of that, so a ranking of metals is the calculation's, and may not hold in real contacts. The 25 electron barriers that were calculated at 0.6 eV or less, with 1.5 eV or more for holes, were 0.5 eV too low on average. About a fifth of the library was added after this comparison: most of its magnets, ordered alloys and semimetals, every crystal of over 24 atoms, and those with Pr, Nd or a noble gas. Eleven electron barriers with those metals, seven of them Cr's, were then 0.77 eV off, or 0.43 without Cr on BN, which was 2.2 eV too low. Three more were stopped unfinished.", "properties": {"electron barrier": {"bar": "missed, with an error in a change of substrate of 0.63 eV, against a bar of 0.40 and 1.31 for predicting no change", "least_change_taken_as_resolved": "0.65 eV"}, "hole barrier": {"bar": "missed, with an error in a change of substrate of 0.80 eV, against a bar of 0.40 and 1.71 for predicting no change", "least_change_taken_as_resolved": "0.8 eV"}}, "failed": {"a barrier's change between two metals on one substrate": "an error of 0.44 eV, against a bar of 0.40 and 0.38 for predicting no change", "work of separation": "an error in a change of 1.04 J/m², against a bar of 0.45 and 0.54 for predicting no change"}}, "known_limit": "Against measurements of liquid metals on crystals with a gap, this method's works of separation did worse than predicting no change. They are those of ideal, clean faces, and can be many times the measured ones, above all on diamond, SiC and nitrides.", "warnings": ["Nothing tests how far the two crystals would react in time, or whether this interface could be grown. Other faces, endings or oxygen contents can give very different values."], "substrate": {"formula": "CaZn2As2", "space_group": "P-3m1", "lattice_lengths_A": [4.134, 4.134, 6.963], "face": "(0001)", "cells_in_the_ending": 1, "outer_planes_before_relaxing": "Zn, As at 0.8 Å, Ca at 2.6 Å", "on_the_relaxed_bare_face": "each element's outermost atom lies at a depth of 0.0 Å for Zn, 0.4 Å for As and 2.3 Å for Ca", "hse06_gap_eV": 1.21, "r2scan_rvv10_gap_without_spin_orbit_coupling_eV": 0.89, "spin_orbit_coupling_included": true, "bare_ionisation_energy_eV": 4.57, "bare_electron_affinity_eV": 3.36}, "film": {"formula": "AcH2", "space_group": "Fm-3m", "lattice_lengths_A": [5.901, 5.901, 5.901], "face": "(111)", "cells_in_the_ending": 1, "outer_planes_before_relaxing": "H, Ac at 0.9 Å, H at 1.7 Å", "on_the_relaxed_bare_face": "each element's outermost atom lies at a depth of 0.0 Å for H and 1.0 Å for Ac", "note": "The lattice lengths are the unstrained crystal's, and the bare levels the strained film's.", "bare_work_function_eV": 2.35}, "fit": "1 cell of AcH₂(111) on 1 of CaZn₂As₂(0001), with [1-10] along [11-20], in 14.8 Å² and 32 atoms; the film is strained by −0.9% and −0.9% in the plane and +0.8% along its normal", "values": {"electron_barrier_eV": 0.62, "hole_barrier_eV": 0.6, "work_of_separation_J_per_m2": 1.67, "shortest_distance_across_A": 1.76, "interface_dipole_eV": -1.62}, "standard_errors": {}, "definitions": {"electron_barrier_eV": "The substrate's conduction edge less the Fermi level.", "hole_barrier_eV": "The Fermi level less the substrate's valence edge.", "work_of_separation_J_per_m2": "The energy to part the interface into two relaxed slabs, with the film still strained.", "shortest_distance_across_A": "The shortest distance between an atom of the substrate and one of the film.", "interface_dipole_eV": "How far joining raises the film's levels against the substrate's, from where a common vacuum level puts them."}, "search": ["the learned potential PET-MAD, with D3's dispersion, relaxed 32 placings, and has a work of separation of 1.81 J/m² for this one", "CaZn₂As₂ ends, before relaxing and in one cell of its face, in Zn, As at 0.8 Å, Ca at 2.6 Å", "AcH₂ ends, before relaxing and in one cell of its face, in H, Ac at 0.9 Å, H at 1.7 Å"], "other_endings": [], "bonding": "shortest distance across 1.76 Å (H–Zn, the film's atom first); contacts within 1.17 times their covalent radii and 0.7 Å of both atoms' shortest: H–Zn 6.8 per nm² at 1.76 Å, Ac–As 6.8 per nm² at 3.26 Å", "structure": {"cell_A": [[4.134, 0.0, 0.0], [-2.067, 3.58, 0.0], [0.0, 0.0, 53.76]], "symbols": "Zn As Ca As Zn Zn As Ca As Zn Zn As Ca As Zn Zn As Ca As Zn H Ac H H Ac H H Ac H H Ac H", "substrate_atoms": 20, "positions_from_the_learned_potential_A": [[2.07, 1.19, 7.33], [-0.0, 2.39, 7.71], [0.0, 0.0, 9.65], [2.07, 1.19, 11.45], [0.0, 2.39, 12.21], [2.07, 1.19, 14.03], [0.0, 2.39, 14.8], [0.0, 0.0, 16.6], [2.07, 1.19, 18.4], [0.0, 2.39, 19.18], [2.07, 1.19, 20.99], [0.0, 2.39, 21.76], [0.0, 0.0, 23.57], [2.07, 1.19, 25.37], [0.0, 2.39, 26.14], [2.07, 1.19, 27.95], [-0.0, 2.39, 28.74], [2.06, 3.58, 30.48], [2.07, 1.19, 32.35], [-0.0, 2.38, 33.02], [2.05, 3.56, 46.43], [2.05, 1.17, 45.65], [-0.02, 2.37, 44.83], [2.06, 1.18, 43.18], [-0.01, 2.37, 42.28], [2.05, 3.56, 41.46], [-0.01, 2.36, 39.78], [2.06, 3.56, 38.93], [2.06, 1.17, 38.12], [2.07, 3.57, 36.38], [2.07, 1.18, 35.61], [-0.0, 2.38, 34.8]], "relaxed_positions_A": [[2.07, 1.19, 7.33], [-0.0, 2.39, 7.71], [0.0, 0.0, 9.65], [2.07, 1.19, 11.45], [0.0, 2.39, 12.21], [2.07, 1.19, 14.03], [0.0, 2.39, 14.8], [0.0, 0.0, 16.6], [2.07, 1.19, 18.4], [0.0, 2.39, 19.18], [2.07, 1.19, 20.99], [0.0, 2.39, 21.76], [0.0, 0.0, 23.57], [2.07, 1.19, 25.37], [0.0, 2.39, 26.14], [2.07, 1.19, 27.95], [-0.0, 2.39, 28.72], [2.07, 3.58, 30.51], [2.06, 1.19, 32.37], [-0.0, 2.38, 33.02], [2.06, 3.57, 46.52], [2.06, 1.18, 45.74], [-0.01, 2.38, 44.92], [2.07, 1.18, 43.27], [0.0, 2.37, 42.37], [2.07, 3.57, 41.55], [-0.0, 2.37, 39.87], [2.06, 3.57, 38.99], [2.06, 1.18, 38.15], [2.06, 3.57, 36.41], [2.06, 1.19, 35.63], [-0.0, 2.38, 34.78]], "largest_force_eV_per_A": 0.038}, "run_times": ["structure search with the learned potential PET-MAD and D3 (32 atoms): 62 s on 16 vCPUs (AMD EPYC).", "r²SCAN+rVV10 potentials and edges of a bulk crystal in our DFT code (5 atoms): 8 s on 16 vCPUs (Intel Xeon).", "HSE06 band edges of a bulk crystal in our DFT code (5 atoms): 12 s on 16 vCPUs (Intel Xeon).", "r²SCAN+rVV10 relaxation of a slab in our DFT code, 2 runs (12 to 32 atoms): 78 to 230 s each on 16 vCPUs (AMD EPYC, Intel Xeon).", "r²SCAN+rVV10 single point of a slab in our DFT code, 2 runs (12 to 32 atoms): 16 to 506 s each on 16 vCPUs (AMD EPYC, Intel Xeon).", "r²SCAN+rVV10 relaxation of a slab in our DFT code (20 atoms): 34 s on 16 vCPUs (Intel Xeon).", "r²SCAN+rVV10 single point of a slab in our DFT code (20 atoms): 27 s on 16 vCPUs (AMD EPYC)."]}